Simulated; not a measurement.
{"formula": "CaLa2Si2", "space_group": "P4/mbm", "property": "Bader charges", "method": {"name": "r²SCAN, with Bader's analysis of the density", "program": "our DFT code", "known_error": "In our tests on over 100 crystals, our DFT code's and VASP's mean charges of an element differed by 0.01 e in the median, and by about 0.3 e at most, in perchlorates, where our DFT code's match a calculation with all the electrons."}, "notes": ["A Bader charge is not an oxidation state: in a salt it's usually smaller, and in an alloy it also counts how the atoms share the space.", "Our own script averages the atoms' charges, and gives any maximum of the density on a bond between two like atoms of a non-metal or metalloid to those atoms.", "Electrons between the atoms, as in an electride, count as an atom's unless the density has a maximum there."], "values": {"mean_charges_e": {"Ca": 1.24, "La": 1.17, "Si": -1.63}, "mean_basin_volumes_Å3": {"Ca": 15.9, "La": 27.3, "Si": 32.0}, "electrons_outside_the_atoms_per_formula_unit": 0.32}, "structure": {"cell": {"a": 7.813, "c": 4.538}, "sites": [["Ca", "2a", 0, 0, 0], ["La", "4h", 0.1782, 0.6782, 0.5], ["Si", "4g", 0.3907, 0.8907, 0]], "relaxed_in": "r²SCAN", "starting_structure": "a guess, made by putting other elements into another crystal's structure, and relaxing or resizing it with learned potentials"}, "ground_state": {"method": "r²SCAN", "program": "our DFT code", "energy_above_hull_meV_per_atom": 0, "magnetic_order": "none"}, "notes_on_the_results": {"notes": ["The density has maxima away from the nuclei, whose 0.32 electrons per formula unit belong to no atom.", "The basins leave out 3% of the cell, where the density is under 0.001 electrons per bohr³ or belongs to no atom."]}, "run_times": {"this_property": ["Our DFT code, r²SCAN single point with Bader charges (10 atoms, 350 k-points): 23 s on 4 vCPUs (AMD EPYC)."]}}